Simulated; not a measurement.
{"material": "Pnma Mg₂SiO₄(100) on I4/mmm Ca₄As₂O(001)", "family": "junctions of semiconductors and insulators", "design": {"substrate": "Ca4As2O", "film": "Mg2SiO4", "fit": 1}, "method": "One abrupt interface between two stoichiometric slabs in vacuum, at 0 K, with the film strained to the substrate. Indices are on the axes of each space group's standard setting. Each crystal was relaxed beforehand in r²SCAN+rVV10 in VASP. The learned potential PET-MAD ranked its faces and endings, and with D3 chose the arrangement, and but for magnetic metals and some other magnets set the film's thinning and inner displacements and each slab's far face, which DFT holds as they are. r²SCAN+rVV10 in our DFT code (PAW, 480 eV, dipole correction) relaxed up to 6 Å on each side of the interface, and the same atoms of each slab alone, for up to three pairs of endings. The values are those of the pair with the highest work of separation less the cost of its two cuts, which is the potential's less what the bare slabs gain in DFT. Band edges are those of the unstrained bulk crystals in HSE06, plus any spin–orbit shift from r²SCAN in VASP, lined up by the atoms' potentials in each slab's middle, and followed to the interface along any field there.", "check_against_measurements": {"summary": "The valence offsets were compared with published measurements on 103 pairs, whatever face was measured, and the conduction offsets on 40, many of them derived from measured gaps. They were 0.91 and 0.93 eV off (root mean square). Half of the valence offsets were within 0.38 eV, but 19 missed by over 1 eV, and the worst by 3.9 eV. Sorted afterwards, those with a face that is said to be made neutral by a partly filled plane, or with a warning of a field, did no better than predicting no change, and those with a gap of over 6 eV were about 1.2 eV off. The work and the dipole are unchecked. About a fifth of the library was added after this comparison: most of its magnets, ordered alloys and semimetals, every crystal of over 24 atoms, and those with Pr, Nd or a noble gas.", "properties": {"valence offset": {"bar": "missed, with a mean error in a change of 0.92 eV, against a bar of 0.35 and 1.76 for predicting no change", "least_change_taken_as_resolved": "0.95 eV"}, "conduction offset": {"bar": "missed, with a mean error in a change of 0.70 eV, against a bar of 0.35 and 1.42 for predicting no change", "least_change_taken_as_resolved": "0.95 eV"}}}, "known_limit": "Our DFT code often warns that a k-mesh, which is shifted off Γ, lacks the crystal's symmetry. For 107 bulk crystals with that warning, the HSE06 gaps were within 0.1 eV of VASP's. Its effect on the slabs is untested.", "warnings": ["Only those faces of Mg₂SiO₄ that have small cells were tried, so it may have one of lower energy.", "Nothing tests how far the two crystals would react in time, or whether this interface could be grown. Other faces, endings or oxygen contents can give very different values."], "caution": "Some of these results are doubtful; see the notes after them.", "substrate": {"formula": "Ca4As2O", "space_group": "I4/mmm", "lattice_lengths_A": [4.53, 4.53, 15.358], "face": "(001)", "cells_in_the_ending": 1, "outer_planes_before_relaxing": "Ca, As at 0.5 Å, Ca₂O at 2.6 Å", "on_the_relaxed_bare_face": "each element's outermost atom lies at a depth of 0.0 Å for Ca, 0.4 Å for As and 2.5 Å for O", "hse06_gap_eV": 1.86, "r2scan_rvv10_gap_without_spin_orbit_coupling_eV": 1.55, "spin_orbit_coupling_included": true, "bare_ionisation_energy_eV": 3.91, "bare_electron_affinity_eV": 2.05}, "film": {"formula": "Mg2SiO4", "space_group": "Pnma", "lattice_lengths_A": [10.116, 5.941, 4.739], "face": "(100)", "cells_in_the_ending": 1, "outer_planes_before_relaxing": "Mg, O₂ at 0.6 Å, SiO at 1.3 Å, O at 1.7 Å", "on_the_relaxed_bare_face": "each element's outermost atom lies at a depth of 0.0 Å for Mg, 0.2 Å for O and 0.8 Å for Si", "note": "The lattice lengths are the unstrained crystal's, and the bare levels the strained film's.", "hse06_gap_eV": 6.78, "r2scan_rvv10_gap_without_spin_orbit_coupling_eV": 5.67, "spin_orbit_coupling_included": false, "bare_ionisation_energy_eV": 6.55, "bare_electron_affinity_eV": -0.24}, "fit": "3 cells of Mg₂SiO₄(100) on 4 of Ca₄As₂O(001), with [001] along [010], in 82.1 Å² and 252 atoms; the film is strained by +1.7% and −4.4% in the plane and +1.2% along its normal", "values": {"valence_offset_eV": -4.05, "conduction_offset_eV": 0.87, "work_of_separation_J_per_m2": 1.47, "shortest_distance_across_A": 2.32, "interface_dipole_eV": -1.41, "alignment": "straddling (type I), with the lower conduction edge in Ca₄As₂O and the higher valence edge in Ca₄As₂O"}, "standard_errors": {}, "definitions": {"valence_offset_eV": "The film's valence edge less the substrate's.", "conduction_offset_eV": "The film's conduction edge less the substrate's.", "work_of_separation_J_per_m2": "The energy to part the interface into two relaxed slabs, with the film still strained.", "shortest_distance_across_A": "The shortest distance between an atom of the substrate and one of the film.", "interface_dipole_eV": "How far joining raises the film's levels against the substrate's, from where a common vacuum level puts them."}, "search": ["the learned potential PET-MAD, with D3's dispersion, relaxed 32 placings, and has a work of separation of 1.50 J/m² for this one", "Ca₄As₂O ends, before relaxing and in one cell of its face, in Ca, As at 0.5 Å, Ca₂O at 2.6 Å", "Mg₂SiO₄ ends, before relaxing and in one cell of its face, in Mg, O₂ at 0.6 Å, SiO at 1.3 Å, O at 1.7 Å"], "other_endings": [], "bonding": "shortest distance across 2.32 Å (O–Ca, the film's atom first); contacts within 1.17 times their covalent radii and 0.7 Å of both atoms' shortest: O–Ca 9.7 per nm² at 2.32–2.68 Å, Mg–As 3.7 per nm² at 2.49–2.61 Å, Si–Ca 2.4 per nm² at 2.99 Å, Mg–Ca 2.4 per nm² at 3.02 Å", "structure": {"cell_A": [[4.53, 0.0, 0.0], [0.0, 18.121, 0.0], [0.0, 0.0, 56.0]], "symbols": "Ca As Ca Ca O As Ca Ca As Ca Ca O As Ca Ca As Ca Ca O As Ca Ca As Ca Ca O As Ca Ca As Ca Ca O As Ca Ca As Ca Ca O As Ca Ca As Ca Ca O As Ca Ca As Ca Ca O As Ca Ca As Ca Ca O As Ca Ca As Ca Ca O As Ca Ca As Ca Ca O As Ca Ca As Ca Ca O As Ca Mg O O Si O O Mg Mg O O Si O O Mg Mg O O Si O O Mg Mg O O Si O O Mg Mg O O Si O O Mg Mg O O Si O O Mg Mg O O Si O O Mg Mg O O Si O O Mg Mg O O Si O O Mg Mg O O Si O O Mg Mg O O Si O O Mg Mg O O Si O O Mg Mg O O Si O O Mg Mg O O Si O O Mg Mg O O Si O O Mg Mg O O Si O O Mg Mg O O Si O O Mg Mg O O Si O O Mg Mg O O Si O O Mg Mg O O Si O O Mg Mg O O Si O O Mg Mg O O Si O O Mg Mg O O Si O O Mg Mg O O Si O O Mg", "substrate_atoms": 84, "positions_from_the_learned_potential_A": [[0.0, 0.0, 7.13], [2.26, 2.26, 7.53], [2.26, 0.0, 9.64], [4.53, 2.27, 9.65], [4.53, 18.12, 9.6], [2.27, 2.27, 11.75], [0.0, 0.0, 12.27], [2.27, 2.27, 14.69], [0.0, 0.0, 15.22], [0.0, 2.27, 17.32], [2.27, 0.0, 17.32], [2.27, 2.27, 17.32], [4.53, 4.53, 19.42], [2.27, 2.27, 19.95], [0.0, 0.0, 22.37], [2.27, 2.27, 22.9], [2.28, 0.02, 25.04], [0.09, 2.26, 25.12], [0.01, 18.09, 24.84], [2.61, 2.27, 27.18], [4.09, 5.08, 28.27], [0.0, 4.53, 7.13], [2.26, 6.79, 7.53], [2.26, 4.53, 9.64], [4.53, 6.8, 9.65], [4.53, 4.53, 9.6], [2.27, 6.8, 11.75], [0.0, 4.53, 12.27], [2.27, 6.8, 14.69], [0.0, 4.53, 15.22], [0.0, 6.8, 17.32], [2.27, 4.53, 17.32], [2.27, 6.8, 17.32], [4.53, 9.06, 19.42], [2.27, 6.8, 19.95], [0.0, 4.53, 22.37], [2.27, 6.8, 22.9], [2.28, 4.51, 25.04], [4.53, 6.8, 24.99], [0.01, 4.56, 24.84], [2.22, 7.07, 27.14], [4.45, 9.44, 27.42], [0.0, 9.06, 7.13], [2.26, 11.32, 7.53], [2.26, 9.06, 9.64], [4.53, 11.33, 9.65], [4.53, 9.06, 9.6], [2.27, 11.33, 11.75], [0.0, 9.06, 12.27], [2.27, 11.33, 14.69], [0.0, 9.06, 15.22], [0.0, 11.33, 17.32], [2.27, 9.06, 17.32], [2.27, 11.33, 17.32], [4.53, 13.59, 19.42], [2.27, 11.33, 19.95], [0.0, 9.06, 22.37], [2.27, 11.33, 22.9], [2.25, 9.07, 24.9], [4.53, 11.33, 24.77], [4.51, 9.08, 24.93], [2.25, 11.33, 26.88], [4.45, 13.2, 27.42], [0.0, 13.6, 7.13], [2.26, 15.85, 7.53], [2.26, 13.59, 9.64], [4.53, 15.86, 9.65], [4.53, 13.59, 9.6], [2.27, 15.86, 11.75], [0.0, 13.59, 12.27], [2.27, 15.86, 14.69], [0.0, 13.59, 15.22], [0.0, 15.86, 17.32], [2.27, 13.59, 17.32], [2.27, 15.86, 17.32], [4.53, 18.12, 19.42], [2.27, 15.86, 19.95], [0.0, 13.59, 22.37], [2.27, 15.86, 22.9], [2.25, 13.59, 24.9], [4.53, 15.85, 24.99], [4.51, 13.56, 24.93], [2.22, 15.6, 27.14], [4.1, 17.58, 28.27], [3.74, 11.34, 48.87], [2.94, 15.71, 48.67], [2.94, 13.0, 48.67], [3.57, 14.36, 48.01], [0.61, 14.35, 47.85], [0.47, 11.33, 47.46], [1.65, 12.89, 46.97], [1.65, 15.82, 46.97], [2.92, 14.35, 46.47], [2.7, 11.33, 46.04], [4.3, 11.33, 45.94], [0.44, 10.03, 45.26], [0.44, 12.64, 45.25], [3.97, 14.35, 44.72], [1.74, 11.33, 44.12], [2.7, 15.66, 43.52], [2.7, 13.05, 43.52], [2.02, 14.35, 42.81], [0.42, 14.35, 42.79], [0.68, 11.33, 42.39], [3.95, 12.84, 41.84], [3.95, 15.86, 41.84], [2.68, 14.35, 41.29], [2.94, 11.33, 40.9], [1.34, 11.33, 40.88], [0.67, 10.03, 40.17], [0.66, 12.64, 40.17], [1.63, 14.35, 39.56], [3.9, 11.33, 39.0], [2.93, 15.66, 38.4], [2.93, 13.05, 38.4], [3.61, 14.35, 37.69], [0.68, 14.35, 37.67], [0.42, 11.33, 37.27], [1.68, 12.84, 36.72], [1.68, 15.86, 36.72], [2.95, 14.35, 36.17], [2.69, 11.33, 35.78], [4.29, 11.33, 35.76], [0.43, 10.03, 35.05], [0.44, 12.63, 35.04], [4.01, 14.33, 34.46], [1.69, 11.33, 33.79], [2.69, 15.64, 33.29], [2.71, 13.01, 33.24], [2.03, 14.33, 32.58], [0.44, 14.33, 32.52], [0.7, 11.33, 31.88], [3.94, 12.8, 31.48], [3.95, 15.89, 31.66], [2.73, 14.38, 31.08], [2.92, 11.33, 30.54], [1.34, 11.33, 30.32], [0.74, 9.9, 29.7], [0.74, 12.77, 29.7], [1.7, 14.54, 29.47], [3.74, 5.3, 48.87], [2.94, 9.67, 48.67], [2.94, 6.96, 48.67], [3.57, 8.32, 48.01], [0.61, 8.31, 47.85], [0.47, 5.29, 47.46], [1.65, 6.85, 46.97], [1.65, 9.78, 46.97], [2.92, 8.31, 46.47], [2.7, 5.29, 46.04], [4.3, 5.29, 45.94], [0.44, 3.98, 45.26], [0.44, 6.6, 45.25], [3.97, 8.31, 44.72], [1.74, 5.29, 44.12], [2.7, 9.62, 43.52], [2.7, 7.01, 43.52], [2.02, 8.31, 42.81], [0.42, 8.31, 42.79], [0.68, 5.29, 42.39], [3.95, 6.8, 41.84], [3.95, 9.82, 41.84], [2.68, 8.31, 41.29], [2.94, 5.29, 40.9], [1.34, 5.29, 40.88], [0.67, 3.99, 40.17], [0.66, 6.6, 40.17], [1.63, 8.31, 39.56], [3.9, 5.29, 39.0], [2.93, 9.61, 38.4], [2.93, 7.01, 38.4], [3.61, 8.31, 37.69], [0.68, 8.31, 37.67], [0.42, 5.29, 37.27], [1.68, 6.8, 36.72], [1.68, 9.82, 36.72], [2.95, 8.31, 36.17], [2.69, 5.29, 35.78], [4.29, 5.29, 35.76], [0.43, 3.99, 35.05], [0.44, 6.59, 35.04], [4.01, 8.33, 34.46], [1.73, 5.3, 33.91], [2.71, 9.65, 33.25], [2.69, 7.02, 33.29], [2.03, 8.34, 32.58], [0.44, 8.34, 32.52], [0.68, 5.26, 32.19], [3.95, 6.78, 31.66], [3.94, 9.87, 31.47], [2.73, 8.29, 31.08], [2.93, 5.27, 30.68], [1.34, 5.27, 30.68], [0.69, 3.95, 29.97], [0.64, 6.58, 30.0], [1.7, 8.13, 29.48], [3.74, 17.38, 48.87], [2.94, 3.63, 48.67], [2.94, 0.92, 48.67], [3.57, 2.27, 48.01], [0.61, 2.27, 47.85], [0.47, 17.38, 47.46], [1.65, 0.81, 46.97], [1.65, 3.74, 46.97], [2.92, 2.27, 46.47], [2.7, 17.38, 46.04], [4.3, 17.37, 45.94], [0.44, 16.07, 45.26], [0.44, 0.56, 45.25], [3.97, 2.27, 44.72], [1.74, 17.37, 44.12], [2.7, 3.57, 43.52], [2.7, 0.97, 43.52], [2.02, 2.27, 42.81], [0.42, 2.27, 42.79], [0.68, 17.37, 42.39], [3.95, 0.76, 41.84], [3.95, 3.78, 41.84], [2.68, 2.27, 41.29], [2.94, 17.37, 40.9], [1.34, 17.37, 40.88], [0.67, 16.07, 40.17], [0.66, 0.55, 40.17], [1.63, 2.27, 39.56], [3.9, 17.37, 39.0], [2.93, 3.57, 38.4], [2.93, 0.97, 38.4], [3.61, 2.27, 37.69], [0.68, 2.27, 37.67], [0.42, 17.37, 37.27], [1.68, 0.76, 36.72], [1.68, 3.78, 36.72], [2.95, 2.27, 36.17], [2.69, 17.37, 35.78], [4.29, 17.37, 35.76], [0.43, 16.07, 35.05], [0.44, 0.55, 35.04], [4.01, 2.27, 34.48], [1.73, 17.36, 33.91], [2.69, 3.58, 33.31], [2.69, 0.96, 33.31], [2.01, 2.27, 32.62], [0.42, 2.27, 32.58], [0.68, 17.41, 32.19], [3.93, 0.76, 31.65], [3.93, 3.78, 31.65], [2.68, 2.27, 31.11], [2.93, 17.4, 30.69], [1.34, 17.4, 30.68], [0.64, 16.09, 30.01], [0.69, 0.6, 29.96], [1.59, 2.27, 29.44]], "relaxed_positions_A": [[0.0, 0.0, 7.13], [2.26, 2.26, 7.53], [2.26, 0.0, 9.64], [4.53, 2.27, 9.65], [4.53, 18.12, 9.6], [2.27, 2.27, 11.75], [0.0, 0.0, 12.27], [2.27, 2.27, 14.69], [0.0, 0.0, 15.22], [0.0, 2.27, 17.32], [2.27, 0.0, 17.32], [2.27, 2.27, 17.32], [4.53, 4.53, 19.42], [2.27, 2.27, 19.95], [0.0, 0.0, 22.37], [2.27, 2.27, 22.9], [2.28, 0.03, 25.05], [0.08, 2.27, 25.11], [0.02, 18.09, 24.83], [2.61, 2.27, 27.19], [4.08, 5.08, 28.3], [0.0, 4.53, 7.13], [2.26, 6.79, 7.53], [2.26, 4.53, 9.64], [4.53, 6.8, 9.65], [4.53, 4.53, 9.6], [2.27, 6.8, 11.75], [0.0, 4.53, 12.27], [2.27, 6.8, 14.69], [0.0, 4.53, 15.22], [0.0, 6.8, 17.32], [2.27, 4.53, 17.32], [2.27, 6.8, 17.32], [4.53, 9.06, 19.42], [2.27, 6.8, 19.95], [0.0, 4.53, 22.37], [2.27, 6.8, 22.9], [2.28, 4.5, 25.04], [4.53, 6.8, 24.99], [0.02, 4.56, 24.83], [2.23, 7.07, 27.15], [4.44, 9.45, 27.42], [0.0, 9.06, 7.13], [2.26, 11.32, 7.53], [2.26, 9.06, 9.64], [4.53, 11.33, 9.65], [4.53, 9.06, 9.6], [2.27, 11.33, 11.75], [0.0, 9.06, 12.27], [2.27, 11.33, 14.69], [0.0, 9.06, 15.22], [0.0, 11.33, 17.32], [2.27, 9.06, 17.32], [2.27, 11.33, 17.32], [4.53, 13.59, 19.42], [2.27, 11.33, 19.95], [0.0, 9.06, 22.37], [2.27, 11.33, 22.9], [2.25, 9.07, 24.89], [4.52, 11.33, 24.78], [4.52, 9.08, 24.92], [2.24, 11.33, 26.9], [4.44, 13.2, 27.43], [0.0, 13.6, 7.13], [2.26, 15.85, 7.53], [2.26, 13.59, 9.64], [4.53, 15.86, 9.65], [4.53, 13.59, 9.6], [2.27, 15.86, 11.75], [0.0, 13.59, 12.27], [2.27, 15.86, 14.69], [0.0, 13.59, 15.22], [0.0, 15.86, 17.32], [2.27, 13.59, 17.32], [2.27, 15.86, 17.32], [4.53, 18.12, 19.42], [2.27, 15.86, 19.95], [0.0, 13.59, 22.37], [2.27, 15.86, 22.9], [2.25, 13.58, 24.89], [4.53, 15.86, 24.99], [4.52, 13.57, 24.92], [2.24, 15.59, 27.15], [4.09, 17.58, 28.29], [3.74, 11.34, 48.89], [2.94, 15.71, 48.69], [2.94, 13.0, 48.69], [3.57, 14.35, 48.03], [0.62, 14.35, 47.87], [0.47, 11.33, 47.48], [1.65, 12.89, 46.99], [1.65, 15.82, 46.99], [2.92, 14.35, 46.49], [2.71, 11.33, 46.06], [4.3, 11.33, 45.96], [0.44, 10.02, 45.28], [0.44, 12.64, 45.27], [3.98, 14.35, 44.74], [1.75, 11.33, 44.13], [2.7, 15.65, 43.54], [2.7, 13.05, 43.54], [2.02, 14.35, 42.83], [0.43, 14.35, 42.81], [0.68, 11.33, 42.41], [3.95, 12.84, 41.86], [3.95, 15.86, 41.86], [2.68, 14.35, 41.31], [2.94, 11.33, 40.92], [1.35, 11.33, 40.9], [0.67, 10.03, 40.19], [0.67, 12.63, 40.19], [1.64, 14.35, 39.58], [3.9, 11.33, 39.02], [2.93, 15.65, 38.42], [2.93, 13.05, 38.42], [3.61, 14.35, 37.71], [0.68, 14.35, 37.69], [0.42, 11.33, 37.29], [1.68, 12.84, 36.74], [1.68, 15.86, 36.74], [2.95, 14.35, 36.19], [2.69, 11.33, 35.8], [4.29, 11.33, 35.78], [0.44, 10.03, 35.07], [0.44, 12.63, 35.06], [4.01, 14.33, 34.46], [1.69, 11.33, 33.78], [2.7, 15.64, 33.31], [2.71, 13.01, 33.26], [2.04, 14.33, 32.59], [0.44, 14.33, 32.54], [0.69, 11.33, 31.9], [3.94, 12.8, 31.48], [3.95, 15.89, 31.66], [2.73, 14.38, 31.08], [2.91, 11.33, 30.57], [1.33, 11.33, 30.33], [0.72, 9.9, 29.72], [0.72, 12.76, 29.72], [1.69, 14.54, 29.47], [3.74, 5.29, 48.89], [2.94, 9.67, 48.69], [2.94, 6.96, 48.69], [3.57, 8.31, 48.03], [0.62, 8.31, 47.87], [0.47, 5.29, 47.48], [1.65, 6.85, 46.99], [1.65, 9.77, 46.99], [2.92, 8.31, 46.49], [2.71, 5.29, 46.06], [4.3, 5.29, 45.96], [0.44, 3.98, 45.28], [0.44, 6.6, 45.27], [3.98, 8.31, 44.74], [1.75, 5.29, 44.13], [2.7, 9.61, 43.54], [2.7, 7.01, 43.54], [2.02, 8.31, 42.83], [0.43, 8.31, 42.81], [0.68, 5.29, 42.41], [3.95, 6.8, 41.86], [3.95, 9.82, 41.86], [2.68, 8.31, 41.31], [2.94, 5.29, 40.92], [1.35, 5.29, 40.9], [0.67, 3.99, 40.19], [0.67, 6.59, 40.19], [1.64, 8.31, 39.58], [3.9, 5.29, 39.02], [2.93, 9.61, 38.42], [2.93, 7.01, 38.42], [3.61, 8.31, 37.71], [0.68, 8.31, 37.69], [0.42, 5.29, 37.29], [1.68, 6.8, 36.74], [1.68, 9.82, 36.74], [2.95, 8.31, 36.19], [2.69, 5.29, 35.8], [4.29, 5.29, 35.78], [0.44, 3.99, 35.07], [0.44, 6.59, 35.06], [4.01, 8.33, 34.46], [1.73, 5.3, 33.91], [2.71, 9.65, 33.26], [2.7, 7.02, 33.31], [2.04, 8.34, 32.59], [0.44, 8.33, 32.54], [0.67, 5.26, 32.2], [3.95, 6.77, 31.66], [3.94, 9.86, 31.48], [2.73, 8.29, 31.08], [2.92, 5.27, 30.69], [1.33, 5.27, 30.69], [0.68, 3.94, 29.98], [0.64, 6.58, 30.02], [1.69, 8.12, 29.48], [3.74, 17.38, 48.89], [2.94, 3.63, 48.69], [2.94, 0.92, 48.69], [3.57, 2.27, 48.03], [0.62, 2.27, 47.87], [0.47, 17.37, 47.48], [1.65, 0.81, 46.99], [1.65, 3.73, 46.99], [2.92, 2.27, 46.49], [2.71, 17.37, 46.06], [4.3, 17.37, 45.96], [0.44, 16.06, 45.28], [0.44, 0.56, 45.27], [3.98, 2.27, 44.74], [1.75, 17.37, 44.13], [2.7, 3.57, 43.54], [2.7, 0.97, 43.54], [2.02, 2.27, 42.83], [0.43, 2.27, 42.81], [0.68, 17.37, 42.41], [3.95, 0.76, 41.86], [3.95, 3.78, 41.86], [2.68, 2.27, 41.31], [2.94, 17.37, 40.92], [1.35, 17.37, 40.9], [0.67, 16.07, 40.19], [0.67, 0.55, 40.19], [1.64, 2.27, 39.58], [3.9, 17.37, 39.02], [2.93, 3.57, 38.42], [2.93, 0.97, 38.42], [3.61, 2.27, 37.71], [0.68, 2.27, 37.69], [0.42, 17.37, 37.29], [1.68, 0.76, 36.74], [1.68, 3.78, 36.74], [2.95, 2.27, 36.19], [2.69, 17.37, 35.8], [4.29, 17.37, 35.78], [0.44, 16.07, 35.07], [0.44, 0.55, 35.06], [4.0, 2.27, 34.48], [1.73, 17.36, 33.91], [2.69, 3.58, 33.33], [2.69, 0.96, 33.33], [2.01, 2.27, 32.63], [0.42, 2.27, 32.59], [0.67, 17.4, 32.2], [3.93, 0.76, 31.65], [3.93, 3.78, 31.66], [2.68, 2.27, 31.12], [2.92, 17.4, 30.69], [1.33, 17.4, 30.69], [0.64, 16.09, 30.02], [0.68, 0.6, 29.98], [1.58, 2.27, 29.45]], "largest_force_eV_per_A": 0.072}, "notes_on_the_results": {"warnings": ["The crystals have begun to react or mix, and the values include that. These atoms have lost at least half of their shortest bonds to their own crystal, and are bonded to the other: 2 Ca of Ca₄As₂O (from O to O)."]}, "run_times": ["structure search with the learned potential PET-MAD and D3 (252 atoms): 1,095 s on 16 vCPUs (AMD EPYC).", "r²SCAN+rVV10 potentials and edges of a bulk crystal in our DFT code, 2 runs (7 to 28 atoms): 5 to 7 s each on 16 vCPUs (AMD EPYC, Intel Xeon).", "HSE06 band edges of a bulk crystal in our DFT code, 2 runs (7 to 28 atoms): 9 to 14 s each on 16 vCPUs (AMD EPYC, Intel Xeon).", "r²SCAN+rVV10 relaxation of a slab in our DFT code, 3 runs (84 to 252 atoms): 90 to 856 s each on 16 vCPUs (AMD EPYC).", "r²SCAN+rVV10 single point of a slab in our DFT code, 3 runs (84 to 252 atoms): 110 to 857 s each on 16 vCPUs (AMD EPYC, Intel Xeon)."]}